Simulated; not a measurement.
{"formula": "Ba3Gd2IrO9", "space_group": "P-3m1", "property": "orbital make-up of the electronic states", "method": {"name": "r²SCAN, with Löwdin's projections of the states", "program": "our DFT code", "known_error": "In our tests on 61 crystals, our DFT code and VASP agreed within 0.05 eV on a centre and 1 point on a share nine times in ten, but another choice of orbitals often changes a share by 10 to 60% of itself, and typically moves a centre by 0.1 eV, or by 0.3 for an early metal's d and 0.7 for a metal's p."}, "notes": ["Our DFT code projects the states on free atoms' orbitals, made orthogonal by Löwdin's method, and our own script averages over energy, so counts and shares are approximate.", "A shell's centre is the mean energy of the middle 80% of its filled states, over all its element's atoms, and its marks are the means around their 10% and 90% points. Its count includes its share of the bonds, so a formally empty shell has one too.", "What a shell has below the lowest energy that is counted, as in the 2s bands of N, O and F, is left out, so its count can be short.", "r²SCAN puts Gd's filled 4f states about 3 eV too high, and its empty ones too low.", "Energies are from the valence-band top, and states are counted down to −12 eV, or −17 for Ba 5p. A shell may have gaps between its marks, so its centre is a mean and needn't be a level. Weight in a distant band can pull a mark far out, and the centre too.", "The shares of the highest filled and the lowest empty state are means over any states that are degenerate with them. Those within 0.3 eV can differ, since a flatter band nearby can outweigh that state.", "The rest of the states lies in shells that aren't named, such as most elements' outer s, or in no orbital, as between the atoms. Most metals' empty p shells aren't projected on, so their neighbours' counts and shares take in part of that weight.", "The empty d shell of Ba is projected on for the shares, and not for the counts.", "The d shells of Ba and Gd are wide enough to take in part of the neighbours' states, so their weight in the filled states can be too high.", "These states are calculated without spin–orbit coupling, which would split Ba 5p, Gd 4f and Ir 5d.", "The remaining notes are on the crystal's structure and ground state.", "The magnetic orders were compared without spin–orbit coupling, which is strong on Ir, and can change which is lowest.", "r²SCAN can choose the wrong magnetic order, or give one to a crystal that really has none."], "caution": "The crystal's structure or ground state is in some doubt; see the notes after the results.", "structure": {"cell": {"a": 6.082, "c": 7.393}, "sites": [["Ba", "1a", 0, 0, 0], ["Ba", "2d", "1/3", "2/3", 0.3169], ["Gd", "2d", "1/3", "2/3", 0.8251], ["Ir", "1b", 0, 0, 0.5], ["O", "3e", 0.5, 0, 0], ["O", "6i", 0.1506, 0.8494, 0.649]], "relaxed_in": "r²SCAN", "starting_structure": "a guess, made by putting other elements into another crystal's structure, and relaxing or resizing it with learned potentials"}, "values": {"filled_shells": {"Ba 5p": {"electrons_per_atom": 5.9, "centre_eV": -11.52, "lower_mark_eV": -11.7, "upper_mark_eV": -11.2}, "Gd 5d": {"electrons_per_atom": 1.4, "centre_eV": -2.51, "lower_mark_eV": -6.7, "upper_mark_eV": -1.0}, "Gd 4f": {"electrons_per_atom": 7.1, "centre_eV": -1.88, "lower_mark_eV": -2.4, "upper_mark_eV": -0.9}, "Ir 5d": {"electrons_per_atom": 6.0, "centre_eV": -4.98, "lower_mark_eV": -6.2, "upper_mark_eV": -0.4}, "O 2p": {"electrons_per_atom": 5.0, "centre_eV": -2.11, "lower_mark_eV": -5.1, "upper_mark_eV": -0.6}}, "shares_within_0.3_eV_of_the_valence_band_top_percent": {"O 2p": 63, "Ir 5d": 23, "Gd 4f": 8, "Ba 5d": 3, "Gd 5d": 2, "the rest": 2}, "shares_within_0.3_eV_of_the_conduction_band_bottom_percent": {"Ir 5d": 49, "O 2p": 36, "Gd 5d": 6, "Ba 5d": 5, "Gd 4f": 1, "the rest": 3}, "shares_of_the_highest_filled_state_percent": {"O 2p": 74, "Gd 4f": 21, "Gd 5d": 2, "the rest": 2}, "shares_of_the_lowest_empty_state_percent": {"Ir 5d": 52, "O 2p": 28, "Gd 5d": 9, "Ba 5d": 7, "Gd 4f": 1, "the rest": 4}, "other_spins_edge_below_the_valence_band_top_eV": 0.07, "other_spins_edge_above_the_conduction_band_bottom_eV": 3.55, "top_and_bottom_have_opposite_spins": false}, "ground_state": {"method": "r²SCAN", "program": "our DFT code", "energy_above_hull_meV_per_atom": 2, "magnetic_order": "ferrimagnetic"}, "notes_on_the_results": {"notes": ["The highest energy at which Ba 5p holds most of the states is −11.25 eV, and the next band begins 4.95 eV above that.", "The remaining notes are on the crystal's structure and ground state.", "Without a U, the gap in r²SCAN of a compound with moments on an open d shell can be several times too narrow."]}, "run_times": {"this_property": ["Our DFT code, r²SCAN single point with density of states, 2 runs (15 atoms, 144 k-points, 968-point k-mesh for the density of states, spin-polarised): 93 s to 1.8 min each on 16 vCPUs (Intel Xeon).", "Of these, the runs added for the analysis of the shells (methods run: r²SCAN) used 29 vCPU-minutes.", "Of these, the runs added for the analysis of the band edges (methods run: r²SCAN) used 25 vCPU-minutes.", "A calculation may also rest on runs that weren't added for it."]}}